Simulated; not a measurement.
{"property": "nucleation of a metal on a surface: a small cluster", "metal": "Mn", "atoms": 2, "substrate": "4H-SiC(0001), with one H on each top Si atom", "series": ["Mn clusters on 4H-SiC(0001), with one H on each top Si atom, by the number of atoms", "Clusters of 2 atoms on 4H-SiC(0001), with one H on each top Si atom, by the metal", "Clusters of 2 Mn atoms, by the substrate"], "slab": "The slab was cut from the bulk crystal, with 4 bilayers and an H-capped back. The lowest bilayer and its H are held. Its cell has 120 atoms. It ends on a hexagonally stacked bilayer, which is one of this polytype's two sorts of terrace.", "method": "Plane-wave PAW DFT, with a dipole correction, a 2×2 k-mesh and 0.03 eV of Gaussian smearing, from which the energies are extrapolated to none. r²SCAN+rVV10 (cutoff 510 eV) chose the structures. PBEsol (510 eV) and rev-vdW-DF2 (510 eV) relaxed those again wherever they give a value, with no wider search. All are on r²SCAN+rVV10's lattice. HSE06+D3(BJ) (510 eV) gives single points on r²SCAN+rVV10's structures. In the DFT code each final energy had a search for lower electronic states with collinear spins, which doesn't try every magnetic order. There is no spin–orbit, zero-point or thermal term, and no vibrations were calculated. The free atom is in each method's lowest state, which needn't be the real atom's.", "search": "The learned potentials PET-MAD-S v1.6.0 and PET-OMat-S v1.0.0 (with D3) and a third one relaxed 486 random, grown and altered starts, some of them as deep as the lone adatom, and any that split or came within 4.3 Å of its periodic image was dropped. r²SCAN+rVV10 at 450 eV on a 1×1 k-mesh shifted off Γ began to relax 16 of their low structures, and went on with 6, of which 2 had the full settings. A potential also chose some of the relaxations' steps, but every structure here ends on DFT's own forces (at most 0.06 eV/Å, or 0.08 in the other relaxed methods). PBEsol's values for the lone adatom are from another structure, which another search had chosen, and which is 0.48 eV lower in that method. The lone adatom was relaxed from a structure that another search had found. In rev-vdW-DF2 the lone adatom is a lower one, at another site or spin than the one that is printed, from a separate search for its diffusion in the same cell. The clusters had no such search, so that is left out of the agreement on the binding's sign.", "definitions": "On the learned potentials most of this metal's clusters break bonds of this surface, so flat and heaped ones aren't compared. The energies are of the lowest structure that was met by relaxing clusters onto the surface, and include any reaction, so the binding against free atoms is only a lower bound. A positive binding is a gain.", "known_errors": "This method missed our own marks against measurements. In r²SCAN+rVV10, dimers' binding on metals had a median error of 47% (0.09 eV; always guessing the measured median gives 34%), too strong in 6 of 14, with the right sign in 10 of 11 changes over 0.1 eV. Lone atoms' binding, nearly all on metals, had a median error of 26% (0.53 eV; always guessing the measured median gives 15%), too strong in 21 of 26, with the right sign in 48 of 62 changes over 0.1 eV. Whether the flat cluster of six is the lower gave the observed wetting in 50 of 59 pairs, and wrongly said 'wets' in 9 and 'does not wet' in 0, while guessing that metals alone are wetted gets 50. No nitride, silica or passivated face was among these. A search of twice the effort from another seed, on 5 random pairs of this sort, ended over 0.1 eV lower for 3 of 10 structures and as much higher for 1 (by at most 0.6 eV, or 4% of that one's binding against free atoms).", "doubts": ["Some of these results are doubtful; see the notes after them."], "energies_eV": {"binding per atom, against lone adatoms": {"r²SCAN+rVV10": 0.22, "PBEsol": 0.68, "rev-vdW-DF2": 0.72, "HSE06+D3(BJ)": -0.45}, "binding per atom, against free atoms": {"r²SCAN+rVV10": 1.12, "PBEsol": 2.24, "rev-vdW-DF2": 1.48, "HSE06+D3(BJ)": 0.36}}, "agreement_on_the_sign": {"binding per atom, against lone adatoms": "the methods disagree"}, "structures_in_r²SCAN+rVV10": {"surface_cell_ang": [[10.65, 0.0], [-5.33, 9.22]], "lowest": {"shape": "a line", "distances_between_neighbours_ang": [2.57], "each_atom's_nearest_in_the_slab_ang": ["H 1.71, H 1.80, H 1.87, Si 2.31, C 2.37, Si 2.48, Si 2.62", "H 1.71, H 1.80, H 1.87, Si 2.30, C 2.37, Si 2.48, Si 2.62"], "heights_over_the_clean_slab's_highest_atom_but_H_ang": [1.7, 1.7], "slab_bonds_parted": {"H–Si": 1}, "largest_move_of_a_slab_atom_but_H_ang": 0.08, "bader_charge_e": 1.2, "atoms'_Hirshfeld_moments_muB": [3.1, 3.1], "moment_of_the_cell_muB": 6.0, "highest_filled_and_lowest_empty_level_on_the_mesh_from_the_vacuum_eV": [-3.84, -3.16], "binding_within_the_cluster_lifted_off_and_frozen_eV": 0.61, "binding_of_that_frozen_cluster_to_the_slab_eV": 1.62, "distance_to_its_periodic_image_ang": 8.5, "atoms_from_its_middle_ang": ["Mn 0.00 -1.29 0.00", "Mn 0.00 1.29 0.00"], "nearest_slab_atoms_ang": ["H -0.19 0.00 1.12", "H -1.78 1.55 -0.14", "H -1.78 -1.55 -0.14", "H 0.77 -2.98 -0.17", "H 0.77 2.98 -0.17", "Si 0.96 0.00 -1.66", "C 0.00 1.53 -2.36", "C 0.00 -1.53 -2.36", "Si -1.77 1.53 -1.73", "Si -1.76 -1.52 -1.73", "Si 0.89 -3.04 -1.73", "Si 0.88 3.04 -1.73"]}}, "states_in_HSE06+D3(BJ)": {"lowest": {"moment_of_the_cell_muB": 6.0, "highest_filled_and_lowest_empty_level_on_the_mesh_from_the_vacuum_eV": [-3.94, -2.92]}, "clean slab": {"band_edges_from_the_vacuum_on_a_3x3_mesh_through_Gamma_eV": [-6.5, -3.08]}}, "lone_adatom": {"binding_against_the_free_atom_eV": {"r²SCAN+rVV10": 0.89, "PBEsol": 1.56, "rev-vdW-DF2": 0.76, "HSE06+D3(BJ)": 0.81}, "in_r²SCAN+rVV10": {"each_atom's_nearest_in_the_slab_ang": ["H 1.66, Si 2.57"], "heights_over_the_clean_slab's_highest_atom_but_H_ang": [2.45], "slab_bonds_parted": {"H–Si": 1}, "largest_move_of_a_slab_atom_but_H_ang": 0.11, "bader_charge_e": 1.0, "atoms'_Hirshfeld_moments_muB": [4.8], "moment_of_the_cell_muB": 5.0, "highest_filled_and_lowest_empty_level_on_the_mesh_from_the_vacuum_eV": [-6.0, -3.64]}}, "free_atom's_unpaired_electrons": {"r²SCAN+rVV10": 5.0, "PBEsol": 5.0, "rev-vdW-DF2": 5.0, "HSE06+D3(BJ)": 5.0}, "clean_slab_in_r²SCAN+rVV10": {"band_edges_from_the_vacuum_on_a_3x3_mesh_through_Gamma_eV": [-6.13, -3.29]}, "notes_on_the_results": {"doubts": ["On the learned potentials, bonds of the slab parted under 97% of the clusters of four that were let down on it. Such structures are many, so a lower one may well have been missed, for the lone adatom too.", "The program questioned the state or energy of the lowest cluster in HSE06+D3(BJ) (dispersion_reference_change)."]}, "run_times": ["relaxations with a learned potential, and not DFT, 3 runs (121 to 122 atoms): 7 to 11 s each on one shared H100.", "search for a cluster's structures on the learned potential PET-MAD-S v1.6.0, 2 runs (121 to 122 atoms): 548 to 860 s each on 8 vCPUs (AMD EPYC, Intel Xeon).", "search for a cluster's structures on the learned potential PET-OMat-S v1.0.0, 2 runs (121 to 122 atoms): 252 to 600 s each on 8 vCPUs (AMD EPYC, Intel Xeon).", "r²SCAN+rVV10 points of a first look at a cluster, in the DFT code, 11 runs (121 to 122 atoms): 12 to 13 s each on one H100.", "r²SCAN+rVV10 points of a first look at a cluster (first steps chosen on PET-MAD-S v1.6.0, corrected to them), in the DFT code, 7 runs (121 to 122 atoms): 21 to 28 s each on one H100.", "r²SCAN+rVV10 points of a first look at a cluster (first steps chosen on PET-OMat-S v1.0.0, corrected to them), in the DFT code, 5 runs (121 to 122 atoms): 18 to 29 s each on one H100.", "r²SCAN+rVV10 points that relax a cluster (first steps chosen on PET-OMat-S v1.0.0, corrected to them), in the DFT code, 3 runs (121 to 122 atoms): 22 to 28 s each on one H100.", "r²SCAN+rVV10 points that relax a cluster, in the DFT code, 3 runs (122 atoms): 12 s each on one H100.", "r²SCAN+rVV10 points that relax a cluster, with the search for lower states (first steps chosen on PET-OMat-S v1.0.0, corrected to them), in the DFT code (122 atoms): 29 s on one H100.", "r²SCAN+rVV10 points that relax a cluster, with the search for lower states, in the DFT code, 2 runs (121 to 122 atoms): 20 to 25 s each on one H100.", "search for a cluster's structures at the lone adatom's depth, on the learned potential PET-MAD-S v1.6.0, 2 runs (122 atoms): 139 to 181 s each on 16 vCPUs (AMD EPYC, Intel Xeon).", "search for a cluster's structures at the lone adatom's depth, on the learned potential PET-OMat-S v1.0.0, 2 runs (122 atoms): 142 to 148 s each on 16 vCPUs (AMD EPYC).", "PBEsol points that relax a cluster, with the search for lower states (first steps chosen on PET-OMat-S v1.0.0, corrected to them), in the DFT code (122 atoms): 26 s on one H100.", "rev-vdW-DF2 points that relax a cluster, with the search for lower states (first steps chosen on PET-OMat-S v1.0.0, corrected to them), in the DFT code (122 atoms): 42 s on one H100.", "HSE06+D3(BJ) single point of a cluster on its slab, with the search for lower states, in the DFT code, 3 runs (121 to 122 atoms): 33 to 84 s each on one H100.", "r²SCAN+rVV10 single points of a cluster lifted off its slab, with the search for lower states, in the DFT code (2 atoms): 15 s on one H100.", "r²SCAN+rVV10 relaxation of a clean slab (120 atoms): 79 s on 16 vCPUs (AMD EPYC).", "test of whether clusters break a slab's bonds, on the learned potential PET-MAD-S v1.6.0 (124 atoms): 243 s on 4 vCPUs (Intel Xeon).", "test of whether clusters break a slab's bonds, on the learned potential PET-OMat-S v1.0.0 (124 atoms): 390 s on 4 vCPUs (AMD EPYC).", "drawing of a cluster's random starts, 5 runs (121 to 123 atoms): 3 to 4 s each on 4 vCPUs (AMD EPYC).", "r²SCAN+rVV10 points that relax a cluster (first steps chosen on PET-MAD-S v1.6.0, corrected to them), in the DFT code, 2 runs (121 atoms): 37 to 38 s each on one H100.", "r²SCAN+rVV10 points that relax a cluster, with the search for lower states (first steps chosen on PET-MAD-S v1.6.0, corrected to them), in the DFT code (121 atoms): 37 s on one H100.", "PBEsol relaxation of a clean slab, 2 runs (120 atoms): 12 to 90 s each on 16 vCPUs (AMD EPYC).", "PBEsol points that relax a cluster, with the search for lower states (first steps chosen on PET-MAD-S v1.6.0, corrected to them), in the DFT code (121 atoms): 35 s on one H100.", "rev-vdW-DF2 relaxation of a clean slab, 2 runs (120 atoms): 23 to 136 s each on 16 vCPUs (AMD EPYC).", "rev-vdW-DF2 points that relax a cluster, with the search for lower states (first steps chosen on PET-MAD-S v1.6.0, corrected to them), in the DFT code (121 atoms): 34 s on one H100.", "PBEsol points that relax a cluster, with the search for lower states, in the DFT code (121 atoms): 23 s on one H100.", "rev-vdW-DF2 points that relax a cluster, with the search for lower states, in the DFT code (121 atoms): 22 s on one H100.", "r²SCAN+rVV10 single point of a clean slab, with the search for lower states, in the DFT code (120 atoms): 78 s on 16 vCPUs (AMD EPYC).", "r²SCAN+rVV10 states of a free atom in the DFT code (1 atoms): 39 s on 8 vCPUs (AMD EPYC).", "r²SCAN+rVV10 single point of a clean slab, for its band edges, in the DFT code (120 atoms): 10 s on one H200.", "PBEsol single point of a clean slab, with the search for lower states, in the DFT code (120 atoms): 57 s on 16 vCPUs (AMD EPYC).", "PBEsol states of a free atom in the DFT code (1 atoms): 24 s on 8 vCPUs (Intel Xeon).", "rev-vdW-DF2 single point of a clean slab, with the search for lower states, in the DFT code (120 atoms): 67 s on 16 vCPUs (AMD EPYC).", "rev-vdW-DF2 states of a free atom in the DFT code (1 atoms): 78 s on 8 vCPUs (Intel Xeon).", "HSE06+D3(BJ) single point of a clean slab, with the search for lower states, in the DFT code (120 atoms): 38 s on one H200.", "HSE06+D3(BJ) states of a free atom in the DFT code (1 atoms): 58 s on 8 vCPUs (Intel Xeon).", "HSE06+D3(BJ) single point of a clean slab, for its band edges, in the DFT code (120 atoms): 13 s on one H200."]}